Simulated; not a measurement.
{"series": "Ordered monolayers: R = dodecyl; Si(111), with one H on each top Si atom; 3.13 molecules per nm²", "what_changes": "the head", "about": "These values are gathered from the members' own records, and the series may have further members that aren't given here. A pair of members is compared in the methods that have both. The methods disagree on it if two put it in opposite orders, each by more than any stated margin, and it's otherwise too close to tell if one is within that margin. Signs are counted likewise. A percentage is null where the mean size is within the margin. Agreement between methods doesn't show that they're right.", "quantities": [{"quantity": "the energy of the equation, per molecule, in eV", "methods_and_checks": ["Plane-wave PAW DFT in VASP 6.6.1, at 0 K with no vibrations. rev-vdW-DF2 relaxed the structures, and r²SCAN+rVV10, optB88-vdW and BEEF-vdW are single points on those. These calculations missed our marks against measured monolayers, as their changes of work function are off by 69 to 87%, mostly too negative, and their energies are unchecked. A second, harder search of 55 random layers found a packing over 0.1 eV lower for 3 of them, by up to 0.3 eV (16%). It moved their changes of work function, which depend strongly on the packing, by about 0.14 eV (12%) on average, and by up to 1.6 eV."], "members": [{"member": "Si–H* + R–CH=CH₂ → Si–CH₂CH₂R*", "rev-vdW-DF2": -2.28, "r²SCAN+rVV10": -2.34, "optB88-vdW": -2.68, "BEEF-vdW": -1.91}, {"member": "Si–H* + R–C≡CH → Si–CH=CHR*", "rev-vdW-DF2": -2.88, "r²SCAN+rVV10": -2.95, "optB88-vdW": -3.26, "BEEF-vdW": -2.61}], "agreement": {"margin": 0.1, "all methods": {"on_each_member's_sign": {"agree": 2, "disagree": 0}, "on_each_pair's_order": {"agree": 1, "disagree": 0}}, "r²SCAN+rVV10 against rev-vdW-DF2": {"on_each_member's_sign": {"agree": 2, "disagree": 0}, "on_each_pair's_order": {"agree": 1, "disagree": 0}, "mean_difference": -0.065, "mean_absolute_difference_as_percent_of_the_mean_size": 2.5, "mean_absolute_difference_in_changes_between_members_as_percent_of_their_mean_size": 1.7}, "optB88-vdW against rev-vdW-DF2": {"on_each_member's_sign": {"agree": 2, "disagree": 0}, "on_each_pair's_order": {"agree": 1, "disagree": 0}, "mean_difference": -0.39, "mean_absolute_difference_as_percent_of_the_mean_size": 15.1, "mean_absolute_difference_in_changes_between_members_as_percent_of_their_mean_size": 3.3}, "BEEF-vdW against rev-vdW-DF2": {"on_each_member's_sign": {"agree": 2, "disagree": 0}, "on_each_pair's_order": {"agree": 1, "disagree": 0}, "mean_difference": 0.32, "mean_absolute_difference_as_percent_of_the_mean_size": 12.4, "mean_absolute_difference_in_changes_between_members_as_percent_of_their_mean_size": 16.7}}}, {"quantity": "the change of work function, in eV", "methods_and_checks": ["Plane-wave PAW DFT in VASP 6.6.1, at 0 K with no vibrations. rev-vdW-DF2 relaxed the structures, and r²SCAN+rVV10, optB88-vdW and BEEF-vdW are single points on those. These calculations missed our marks against measured monolayers, as their changes of work function are off by 69 to 87%, mostly too negative, and their energies are unchecked. A second, harder search of 55 random layers found a packing over 0.1 eV lower for 3 of them, by up to 0.3 eV (16%). It moved their changes of work function, which depend strongly on the packing, by about 0.14 eV (12%) on average, and by up to 1.6 eV."], "members": [{"member": "Si–H* + R–CH=CH₂ → Si–CH₂CH₂R*", "rev-vdW-DF2": -0.67, "r²SCAN+rVV10": -0.67, "optB88-vdW": -0.67, "BEEF-vdW": -0.67}, {"member": "Si–H* + R–C≡CH → Si–CH=CHR*", "rev-vdW-DF2": -0.86, "r²SCAN+rVV10": -0.88, "optB88-vdW": -0.85, "BEEF-vdW": -0.85}], "agreement": {"margin": 0.3, "all methods": {"on_each_member's_sign": {"agree": 2, "disagree": 0}, "on_each_pair's_order": {"agree": 0, "disagree": 0, "too_close_to_tell": 1}}, "r²SCAN+rVV10 against rev-vdW-DF2": {"on_each_member's_sign": {"agree": 2, "disagree": 0}, "on_each_pair's_order": {"agree": 0, "disagree": 0, "too_close_to_tell": 1}, "mean_difference": -0.01, "mean_absolute_difference_as_percent_of_the_mean_size": 1.3, "mean_absolute_difference_in_changes_between_members_as_percent_of_their_mean_size": null}, "optB88-vdW against rev-vdW-DF2": {"on_each_member's_sign": {"agree": 2, "disagree": 0}, "on_each_pair's_order": {"agree": 0, "disagree": 0, "too_close_to_tell": 1}, "mean_difference": 0.005, "mean_absolute_difference_as_percent_of_the_mean_size": 0.7, "mean_absolute_difference_in_changes_between_members_as_percent_of_their_mean_size": null}, "BEEF-vdW against rev-vdW-DF2": {"on_each_member's_sign": {"agree": 2, "disagree": 0}, "on_each_pair's_order": {"agree": 0, "disagree": 0, "too_close_to_tell": 1}, "mean_difference": 0.005, "mean_absolute_difference_as_percent_of_the_mean_size": 0.7, "mean_absolute_difference_in_changes_between_members_as_percent_of_their_mean_size": null}}}]}